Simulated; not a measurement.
{"reaction": "SiH3N(CH3)2 + Si2Cl6 → SiH3SiCl3 + SiCl3N(CH3)2", "what": "Silylation in the gas: N(CH3)2 on Si changes places with SiCl3 on the Si of Si2Cl6.", "about": "One reaction of two uncharged molecules in the gas. The first is a precursor for atomic layer or chemical vapour deposition, a fragment of one or the product of its earlier exchanges, and the other a co-reactant, etchant, by-product or radical that it may meet. Such reactions run where doses overlap, and are only analogues of those on a surface. The reaction was listed by rule, so the same pair may react faster in another way, and its molecules may never have been made. Each is taken as a monomer, though some, such as BH3 and many of Al's, dimerise. Formulas show which atoms are joined, and no multiple bonds.", "method": {"program": "PySCF 2.15.1, in Gaussian basis sets with density fitting. Elements beyond Kr have scalar-relativistic core potentials, and lighter ones no relativity.", "search": "The learned potential OrbMol-v2 searched each molecule's shapes, conformers and spins. It sought the path from random guesses with the bonds half made, and by drawing the free molecules together, and followed each saddle down on both sides. Isomers of one complex are taken to interconvert freely.", "structures": "The lowest few forms of each molecule and the lowest path's saddles were relaxed in ωB97X-D3(BJ), in def2-TZVP with def2-SVP on C and H. So were that path's intermediates, and the reactants' complex and the deepest one where the potential binds them by over 34 kJ/mol, in one whole spin. That functional also gave the harmonic vibrations (by finite differences), the dipoles, the Mayer bond orders and the Hirshfeld charges, whose free atoms are spherical, spin-restricted Hartree–Fock ones.", "energies": "Single points on those structures in def2-TZVPD, with no counterpoise correction. ωB97M-V is the main method, and each molecule has the spin that is lowest in it. Open shells are unrestricted, and so is a singlet saddle, pair's complex or molecule with a partly filled d shell, where ωB97X-D3(BJ) finds that lower. Those states were tested for stability only in that functional, from which the others start. The d⁰ molecules of Cr, Ru and Os were tested too, unless a doubt says otherwise, but are taken as open shells only where all four functionals prefer that by 8 kJ/mol or more, since exact exchange favours it. Other singlet molecules are restricted and untested. r²SCAN has no exact exchange, and usually puts barriers too low. Spin–orbit coupling is left out, but for the levels of free O, OH and halogen atoms, which are from separate first-order PBE0 runs in our DFT code.", "CCSD(T)": "On restricted Hartree–Fock orbitals with a frozen core, in def2-TZVPP, plus MP2's change on going to def2-QZVPP. It isn't extrapolated to a complete basis. Transition metals' outer s and p shells, and the d shells of Ga to Br and In to I, are correlated in these valence bases with no counterpoise correction, which overbinds their saddles and complexes (by up to 26 kJ/mol, or 39%, in a few tests in MP2).", "thermal_terms": "Ideal gases at 1 bar, of rigid rotors with unscaled harmonic vibrations, each in one conformer. The entropy of modes under about 100 cm⁻¹ is damped by Grimme's formula. All the methods share these terms.", "rates": "Transition-state theory from the free reactants over each saddle, with Eckart's tunnelling. That is in series with their meeting, as hard spheres 5 Å across, and with the products' parting, by detailed balance with such a meeting (or for a single product, with its falling apart at kT/h). They're forward rates, in the limit of high pressure, with any complex in a steady state. An error of 10 kJ/mol changes one eightfold at 300 °C. The shared entropies' error can be tenfold too, and isn't in the spread."}, "known_errors": ["Against measurements on small molecules, ωB97M-V missed three of our five marks. Its reaction enthalpies are off by 7 kJ/mol on average (8%) in 27 cases with no transition metal, which passed, and by 20 (24%) in 14 with one, which missed. Its 16 rates of abstraction are off threefold on average, which passed. Its 12 other rates are off twentyfold, and their changes between like cases by 106%, which missed. The worst are its only two of transition metals: Ti(NMe2)4 with NH3 is ten million times too slow, for no known reason, and Fe(CO)4 with H2, which changes spin, 20,000 times too fast. Its 20 activation energies are off by 7 kJ/mol (42%), which missed. In that order CCSD(T), which lacks that Ti case, is off by 6%, 16%, elevenfold, eightfold and 21%. Four more cases have no calculated rate. Nearly all the rates are of silanes and germanes, and none is of Mo, W, Ru, Rh or Ir, nor of an exchange between centres, a silylation, an addition to an oxo or a transfer of O.", "In 47 random cases with a rate, most of them small, a separate search from other random starts gave one over ten times higher in 1 (2%), by 300,000 times, and over ten times lower in 2.", "DFT refines only the potential's lowest saddle for a stage, unless that fails. "], "molecules": {"SiH3N(CH3)2": {"spin": "singlet", "reacting_bonds": ["Si–N 1.72 Å, order 1.11"], "charges_e": ["Si +0.34"], "dipole_D": 1.06, "symmetry_number": 1}, "Si2Cl6": {"spin": "singlet", "reacting_bonds": ["Si–Si 2.31 Å, order 0.90"], "charges_e": ["Si +0.24"], "dipole_D": 0.0, "symmetry_number": 6}, "SiH3SiCl3": {"spin": "singlet", "reacting_bonds": ["Si–Si 2.31 Å, order 0.94"], "charges_e": ["Si +0.22"], "dipole_D": 1.57, "symmetry_number": 3}, "SiCl3N(CH3)2": {"spin": "singlet", "reacting_bonds": ["Si–N 1.68 Å, order 1.27"], "charges_e": ["Si +0.38"], "dipole_D": 2.63, "symmetry_number": 1}}, "reaction_enthalpy_at_298_K_kJ_mol": {"ωB97M-V": -37.2, "PW6B95-D3(BJ)": -35.1, "PBE0-D3(BJ)": -35.4, "r²SCAN-D4": -36.0, "CCSD(T)": -37.9, "range": "2.8 kJ/mol, 8% of their mean size", "signs": "agree"}, "of_which_zero_point_kJ_mol": -0.1, "reaction_entropy_at_298_K_J_mol_K": 14.6, "ωB97M-V_reaction_free_energy_at_1_bar_kJ_mol": {"100 °C": -43.0, "200 °C": -45.0, "300 °C": -47.1, "400 °C": -49.3}, "paths": [{"whole_spin": "singlet", "tries": 128, "path": "The lowest found. A lower one may exist.", "stages": [{"saddle_between": "the reactants' complex and the products' complex, by descents in DFT", "imaginary_mode_cm-1": "100i", "enthalpy_over_the_free_reactants_at_298_K_kJ_mol": {"ωB97M-V": 106.4, "PW6B95-D3(BJ)": 102.4, "PBE0-D3(BJ)": 107.1, "r²SCAN-D4": 117.3, "range": "14.9 kJ/mol, 14% of their mean size", "signs": "agree"}, "of_which_zero_point_kJ_mol": 10.2, "entropy_at_298_K_J_mol_K": -214.5, "parting": ["Si–N 1.93 Å, order 0.66", "Si–Si 3.18 Å, order 0.18"], "forming": ["Si–Si 2.61 Å, order 0.60", "Si–N 1.82 Å, order 0.89"], "charge_on_the_first_reactants_atoms_e": 0.17, "structure_Å": "C 0.00 0.00 0.00; H -0.17 1.08 -0.05; H -0.61 -0.42 0.81; H 1.06 -0.21 0.20; N -0.41 -0.61 -1.31; C 0.49 -0.11 -2.40; H 0.15 -0.51 -3.36; H 0.43 0.99 -2.41; H 1.53 -0.42 -2.20; Si -2.16 0.00 -1.81; H -1.86 1.33 -1.14; H -3.24 -0.52 -0.95; H -2.34 0.50 -3.19; Cl -1.91 -3.12 -0.16; Si -0.36 -2.43 -1.23; Cl 0.19 -3.34 -2.93; Cl 1.27 -2.81 -0.03; Si -2.68 -2.03 -3.36; Cl -4.62 -1.27 -3.55; Cl -1.83 -1.66 -5.23; Cl -3.06 -4.08 -3.35"}]}], "rates": {"°C": [100, 200, 300, 400], "log10_rate_constant_cm3_per_molecule_and_s": {"ωB97M-V": [-32.5, -29.1, -26.9, -25.3], "PW6B95-D3(BJ)": [-31.9, -28.7, -26.5, -25.0], "PBE0-D3(BJ)": [-32.6, -29.2, -26.9, -25.3], "r²SCAN-D4": [-34.0, -30.3, -27.9, -26.1], "range": [2.1, 1.6, 1.4, 1.1]}, "ωB97M-V_log10_chance_per_collision": [-22.9, -19.6, -17.4, -15.8], "ωB97M-V_limited_at_300_°C_by": "a saddle", "ωB97M-V_tunnelling_factor_at_the_highest_saddle": [1.0, 1.0, 1.0, 1.0]}, "run_times": ["search over shapes, conformers and spins, with the learned potential OrbMol-v2, 4 runs (8 to 13 atoms): 17 to 25 s each on 4 vCPUs (AMD EPYC).", "ωB97X-D3(BJ) relaxations and vibrations, and single points in four functionals, in PySCF (13 atoms): 245 s on 4 vCPUs (AMD EPYC).", "ωB97X-D3(BJ) relaxations and vibrations, and single points in four functionals, in PySCF, 3 runs (8 to 13 atoms): 130 to 576 s each on 8 vCPUs (AMD EPYC).", "search for a reaction's path, with the learned potential OrbMol-v2, 2 runs (21 atoms): 386 to 664 s each on 16 vCPUs (AMD EPYC, Intel Xeon).", "ωB97X-D3(BJ) saddle search and vibrations, and single points in four functionals, in PySCF (21 atoms): 7,034 s on 32 vCPUs (Intel Xeon).", "CCSD(T) in a triple-zeta basis, and MP2 in that and a quadruple-zeta one, in PySCF, 2 runs (8 to 13 atoms): 326 to 349 s each on 8 vCPUs (AMD EPYC).", "CCSD(T) in a triple-zeta basis, and MP2 in that and a quadruple-zeta one, in PySCF, 2 runs (8 to 13 atoms): 1,165 to 1,452 s each on 16 vCPUs (AMD EPYC)."]}